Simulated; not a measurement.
{"material": "P6₃/mmc AuSn(10-11) on I-42m Cu₂CdSiTe₄(001)", "family": "metals on semiconductors and insulators", "design": {"substrate": "Cu2CdSiTe4", "film": "AuSn", "fit": 1}, "method": "One abrupt interface between two stoichiometric slabs in vacuum, at 0 K, with the film strained to the substrate. Indices are on the axes of each space group's standard setting. Each crystal was relaxed beforehand in r²SCAN+rVV10 in VASP. The learned potential PET-MAD ranked its faces and endings, and with D3 chose the arrangement, and but for magnetic metals and some other magnets set the film's thinning and inner displacements and each slab's far face, which DFT holds as they are. r²SCAN+rVV10 in our DFT code (PAW, 480 eV, dipole correction) relaxed up to 6 Å on each side of the interface, and the same atoms of each slab alone, for up to three pairs of endings. The values are those of the pair with the highest work of separation less the cost of its two cuts, which is the potential's less what the bare slabs gain in DFT. That pair's bare film is then compared, by its shape, with a table, made once beforehand, of the substrates that this library's calculations relaxed for the same cut of its face. Here the most like of them lies clearly above the lowest in a cell that tiles this one, of those with no more paired anions. So the film is also started from that lowest slab, strained to fit, and relaxed and run in the same way as the search's. It ends 0.23 J/m² lower, so the work of separation, the film's bare levels and the dipole are that film's. Band edges are those of the unstrained bulk crystals in HSE06, plus any spin–orbit shift, lined up by the atoms' potentials in each slab's middle, and followed to the interface along any field there. The spin–orbit shifts of Cu₂CdSiTe₄ are from r²SCAN in VASP.", "check_against_measurements": {"summary": "The barriers were compared with published measurements on 249 pairs, whatever face was measured and with a pair's two barriers related by its measured gap, and were 0.45 eV off for electrons and 0.53 for holes (root mean square), with the largest misses on wide gaps. Their differences between two substrates under one metal beat predicting none, though for electrons only narrowly without the gaps of over 5 eV, but those between two metals on one substrate didn't: they were 0.44 eV off against 0.38, though 70% of those measured at 0.2 eV or more had the right sign. The works were compared with those of 62 pairs, mostly from liquid drops on ceramics or glass and then raised by 28% (the median by which the solid metals' calculated surface energies exceed their liquids' measured surface tensions), and were 0.76 J/m² too high on average, most of all on nitrides, SiC and diamond, and their differences were worse than predicting none (1.04 against 0.54 J/m²). The dipole is unchecked. Where two metals' barriers were calculated to differ by 0.65 eV or more, the measured difference was typically a third of that, so a ranking of metals is the calculation's, and may not hold in real contacts. The 25 electron barriers that were calculated at 0.6 eV or less, with 1.5 eV or more for holes, were 0.5 eV too low on average. About a fifth of the library was added after this comparison: most of its magnets, ordered alloys and semimetals, every crystal of over 24 atoms, and those with Pr, Nd or a noble gas. Eleven electron barriers with those metals, seven of them Cr's, were then 0.77 eV off, or 0.43 without Cr on BN, which was 2.2 eV too low. Three more were stopped unfinished.", "properties": {"electron barrier": {"bar": "missed, with an error in a change of substrate of 0.63 eV, against a bar of 0.40 and 1.31 for predicting no change", "least_change_taken_as_resolved": "0.65 eV"}, "hole barrier": {"bar": "missed, with an error in a change of substrate of 0.80 eV, against a bar of 0.40 and 1.71 for predicting no change", "least_change_taken_as_resolved": "0.8 eV"}}, "failed": {"a barrier's change between two metals on one substrate": "an error of 0.44 eV, against a bar of 0.40 and 0.38 for predicting no change", "work of separation": "an error in a change of 1.04 J/m², against a bar of 0.45 and 0.54 for predicting no change"}}, "known_limit": "Against measurements of liquid metals on crystals with a gap, this method's works of separation did worse than predicting no change. They are those of ideal, clean faces, and can be many times the measured ones, above all on diamond, SiC and nitrides. Our DFT code often warns that a k-mesh, which is shifted off Γ, lacks the crystal's symmetry. For 107 bulk crystals with that warning, the HSE06 gaps were within 0.1 eV of VASP's. Its effect on the slabs is untested.", "warnings": ["Nothing tests how far the two crystals would react in time, or whether this interface could be grown. Other faces, endings or oxygen contents can give very different values."], "caution": "Some of these results are doubtful; see the notes after them.", "substrate": {"formula": "Cu2CdSiTe4", "space_group": "I-42m", "lattice_lengths_A": [6.119, 6.119, 11.788], "face": "(001)", "cells_in_the_ending": 1, "outer_planes_before_relaxing": "Cu, Te₂ at 1.4 Å, CdSi at 2.9 Å (the cut goes through a plane of Cu₂, and leaves it partly filled, with Cu)", "on_the_relaxed_bare_face": "each element's outermost atom lies at a depth of 0.0 Å for Te, 0.0 Å for Cu, 1.6 Å for Cd and 1.7 Å for Si", "hse06_gap_eV": 1.14, "r2scan_rvv10_gap_without_spin_orbit_coupling_eV": 0.75, "spin_orbit_coupling_included": true, "bare_ionisation_energy_eV": 4.95, "bare_electron_affinity_eV": 3.81}, "film": {"formula": "AuSn", "space_group": "P6_3/mmc", "lattice_lengths_A": [4.334, 4.334, 5.586], "face": "(10-11)", "cells_in_the_ending": 1, "outer_planes_before_relaxing": "Au, AuSn at 1.4 Å, Sn at 1.8 Å", "on_the_relaxed_bare_face": "each element's outermost atom lies at a depth of 0.0 Å for Sn and 1.3 Å for Au", "note": "The lattice lengths are the unstrained crystal's, and the bare levels the strained film's.", "bare_work_function_eV": 4.34}, "fit": "4 cells of AuSn(10-11) on 3 of Cu₂CdSiTe₄(001), with [1-210] along [110], in 112.3 Å² and 160 atoms; the film is strained by −0.2% and −3.5% in the plane and +2.8% along its normal", "values": {"electron_barrier_eV": 0.31, "hole_barrier_eV": 0.83, "work_of_separation_J_per_m2": 0.53, "shortest_distance_across_A": 2.62, "interface_dipole_eV": 0.22}, "standard_errors": {}, "definitions": {"electron_barrier_eV": "The substrate's conduction edge less the Fermi level.", "hole_barrier_eV": "The Fermi level less the substrate's valence edge.", "work_of_separation_J_per_m2": "The energy to part the interface into two relaxed slabs, with the film still strained.", "shortest_distance_across_A": "The shortest distance between an atom of the substrate and one of the film.", "interface_dipole_eV": "How far joining raises the film's levels against the substrate's, from where a common vacuum level puts them."}, "search": ["the learned potential PET-MAD, with D3's dispersion, relaxed 32 placings of 2 pairs of endings, and has a work of separation of 0.83 J/m² for this one, against its own bare slabs", "Cu₂CdSiTe₄ ends, before relaxing and in one cell of its face, in Cu, Te₂ at 1.4 Å, CdSi at 2.9 Å (the cut goes through a plane of Cu₂, and leaves it partly filled, with Cu)", "AuSn ends, before relaxing and in one cell of its face, in Au, AuSn at 1.4 Å, Sn at 1.8 Å"], "other_endings": ["with AuSn ending in AuSn, Sn at 0.5 Å, Au at 1.8 Å, the search's own cells rank 0.12 J/m² behind in the same DFT, and that pair was taken no further"], "bonding": "shortest distance across 2.62 Å (Au–Cu, the film's atom first); contacts within 1.17 times their covalent radii and 0.7 Å of both atoms' shortest: Au–Cu 4.5 per nm² at 2.62–2.82 Å, Sn–Cu 2.7 per nm² at 2.68–2.84 Å, Au–Te 6.2 per nm² at 2.74–3.13 Å", "structure": {"cell_A": [[6.119, 6.119, 0.0], [-12.239, 6.119, 0.0], [0.0, 0.0, 48.0]], "symbols": "Cu Te Te Cd Si Te Te Cu Cu Te Te Cd Si Te Te Cu Cu Te Te Cd Si Te Te Cu Cu Te Te Cd Si Te Te Cu Cu Te Te Cd Si Te Te Cu Cu Te Te Cd Si Te Te Cu Cu Te Te Cd Si Te Te Cu Cu Te Te Cd Si Te Te Cu Cu Te Te Cd Si Te Te Cu Cu Te Te Cd Si Te Te Cu Cu Te Te Cd Si Te Te Cu Cu Te Te Cd Si Te Te Cu Sn Au Sn Au Sn Au Sn Au Sn Au Sn Au Sn Au Sn Au Sn Au Sn Au Sn Au Sn Au Sn Au Sn Au Sn Au Sn Au Sn Au Sn Au Sn Au Sn Au Sn Au Sn Au Sn Au Sn Au Sn Au Sn Au Sn Au Sn Au Sn Au Sn Au Sn Au Sn Au", "substrate_atoms": 96, "positions_from_the_learned_potential_A": [[-9.18, 6.15, 6.91], [-4.92, 10.72, 6.92], [-1.18, 7.66, 6.92], [-3.07, 9.17, 8.46], [-6.12, 6.12, 8.55], [-7.55, 4.71, 10.12], [-4.7, 7.52, 10.13], [-0.0, 9.18, 11.47], [-9.18, 6.12, 11.47], [-1.65, 7.77, 12.83], [-4.46, 10.58, 12.83], [-6.12, 6.12, 14.42], [-3.06, 9.18, 14.42], [-4.46, 7.77, 16.01], [-7.77, 4.46, 16.01], [-9.18, 6.12, 17.37], [-0.0, 9.18, 17.37], [-4.71, 10.83, 18.72], [-1.4, 7.52, 18.72], [-3.06, 9.18, 20.32], [-6.12, 6.12, 20.32], [-7.52, 4.71, 21.91], [-4.71, 7.52, 21.91], [-0.0, 9.18, 23.26], [-9.18, 6.12, 23.26], [-1.6, 7.74, 24.68], [-4.5, 10.6, 24.6], [-6.19, 6.08, 26.21], [-3.14, 9.15, 26.16], [-4.6, 7.81, 27.81], [-8.04, 4.58, 27.78], [-6.22, 9.27, 29.35], [3.05, 6.15, 6.91], [1.2, 4.6, 6.92], [-7.3, 7.66, 6.92], [3.05, 3.06, 8.46], [-0.0, 0.0, 8.55], [4.69, 4.71, 10.12], [-10.82, 7.52, 10.13], [-6.12, 9.18, 11.47], [3.06, 6.12, 11.47], [-7.77, 7.77, 12.83], [1.65, 4.46, 12.83], [6.12, 6.12, 14.42], [3.06, 3.06, 14.42], [1.65, 1.65, 16.01], [4.46, 4.46, 16.01], [3.06, 6.12, 17.37], [-6.12, 9.18, 17.37], [1.4, 4.71, 18.72], [-7.52, 7.52, 18.72], [3.06, 3.06, 20.32], [6.12, 6.12, 20.32], [4.71, 4.71, 21.91], [-10.83, 7.52, 21.91], [-6.12, 9.18, 23.26], [3.06, 6.12, 23.26], [-7.77, 7.77, 24.59], [1.66, 4.46, 24.62], [6.04, 6.08, 26.23], [-9.17, 9.15, 26.19], [-10.46, 7.61, 27.76], [4.34, 4.51, 27.86], [-0.05, 2.76, 29.19], [-3.06, 6.15, 6.91], [-4.92, 4.6, 6.92], [-1.18, 1.54, 6.92], [-3.07, 3.06, 8.46], [-0.0, 6.12, 8.55], [-1.43, 4.71, 10.12], [1.42, 7.52, 10.13], [-0.0, 3.06, 11.47], [-3.06, 6.12, 11.47], [-1.65, 1.65, 12.83], [-4.46, 4.46, 12.83], [-0.0, 6.12, 14.42], [-3.06, 3.06, 14.42], [1.65, 7.77, 16.01], [-1.65, 4.46, 16.01], [-3.06, 6.12, 17.37], [-0.0, 3.06, 17.37], [-4.71, 4.71, 18.72], [-1.4, 1.4, 18.72], [-3.06, 3.06, 20.32], [-0.0, 6.12, 20.32], [-1.4, 4.71, 21.91], [1.4, 7.52, 21.91], [-0.0, 3.06, 23.26], [-3.06, 6.12, 23.26], [-1.66, 1.67, 24.63], [-4.46, 4.47, 24.66], [0.05, 5.97, 26.32], [-3.05, 3.05, 26.24], [1.72, 7.74, 27.89], [-1.65, 4.41, 27.94], [-0.46, 8.73, 26.99], [-3.84, 3.74, 41.09], [2.08, 6.99, 40.74], [-1.38, 1.26, 40.7], [0.32, 8.75, 39.3], [2.01, 7.05, 37.89], [-1.33, 1.21, 37.71], [-7.7, 10.64, 37.5], [-2.94, 2.82, 36.09], [-1.21, 1.09, 34.75], [-4.53, 4.41, 34.47], [1.3, 7.77, 34.25], [3.03, 6.08, 32.88], [-4.49, 4.36, 31.49], [1.36, 7.72, 31.31], [-1.97, 1.91, 31.11], [-6.35, 3.24, 29.62], [-0.79, 6.8, 41.09], [-0.98, 3.93, 40.74], [1.68, 4.32, 40.7], [-2.74, 5.69, 39.3], [-1.05, 3.99, 37.89], [1.73, 4.27, 37.71], [-10.76, 7.58, 37.5], [0.12, 5.88, 36.09], [1.85, 4.18, 34.71], [-1.47, 7.49, 34.46], [-1.76, 4.72, 34.29], [-0.06, 2.97, 32.94], [-1.38, 7.44, 31.48], [-1.73, 4.7, 31.43], [1.03, 4.95, 31.16], [-3.29, 6.17, 29.59], [-9.96, 6.8, 41.09], [-4.04, 10.05, 40.74], [-7.49, 4.32, 40.7], [-5.8, 11.81, 39.3], [-4.11, 10.11, 37.89], [-7.45, 4.27, 37.71], [-1.58, 7.58, 37.5], [-9.06, 5.88, 36.09], [-7.32, 4.15, 34.76], [-10.65, 7.49, 34.54], [-4.8, 10.81, 34.26], [-3.09, 9.13, 32.91], [-10.47, 7.29, 31.7], [-4.68, 10.64, 31.16], [-7.99, 4.87, 31.16], [-0.26, 0.19, 29.96], [-6.9, 9.85, 41.09], [-7.09, 6.99, 40.74], [-4.43, 7.38, 40.7], [-8.86, 8.75, 39.3], [-7.17, 7.05, 37.89], [-4.39, 7.33, 37.71], [-4.64, 4.53, 37.5], [-6.0, 8.94, 36.09], [-4.24, 7.21, 34.79], [-7.58, 10.54, 34.47], [-7.88, 7.76, 34.25], [-6.17, 6.05, 32.97], [-7.52, 10.39, 31.6], [-7.69, 7.65, 31.12], [-4.88, 7.79, 31.19], [2.6, 3.19, 29.96]], "relaxed_positions_A": [[-9.18, 6.15, 6.91], [-4.92, 10.72, 6.92], [-1.18, 7.66, 6.92], [-3.07, 9.17, 8.46], [-6.12, 6.12, 8.55], [-7.55, 4.71, 10.12], [-4.7, 7.52, 10.13], [0.0, 9.18, 11.47], [-9.18, 6.12, 11.47], [-1.65, 7.77, 12.83], [-4.46, 10.58, 12.83], [-6.12, 6.12, 14.42], [-3.06, 9.18, 14.42], [-4.46, 7.77, 16.01], [-7.77, 4.46, 16.01], [-9.18, 6.12, 17.37], [0.0, 9.18, 17.37], [-4.71, 10.83, 18.72], [-1.4, 7.52, 18.72], [-3.06, 9.18, 20.32], [-6.12, 6.12, 20.32], [-7.52, 4.71, 21.91], [-4.71, 7.52, 21.91], [0.0, 9.18, 23.26], [-9.18, 6.12, 23.26], [-1.59, 7.73, 24.68], [-4.5, 10.6, 24.57], [-6.15, 6.08, 26.25], [-3.12, 9.15, 26.17], [-4.59, 7.84, 27.84], [-8.01, 4.58, 27.8], [-6.24, 9.26, 29.42], [3.05, 6.15, 6.91], [1.2, 4.6, 6.92], [-7.3, 7.66, 6.92], [3.05, 3.06, 8.46], [-0.0, 0.0, 8.55], [4.69, 4.71, 10.12], [-10.82, 7.52, 10.13], [-6.12, 9.18, 11.47], [3.06, 6.12, 11.47], [-7.77, 7.77, 12.83], [1.65, 4.46, 12.83], [6.12, 6.12, 14.42], [3.06, 3.06, 14.42], [1.65, 1.65, 16.01], [4.46, 4.46, 16.01], [3.06, 6.12, 17.37], [-6.12, 9.18, 17.37], [1.4, 4.71, 18.72], [-7.52, 7.52, 18.72], [3.06, 3.06, 20.32], [6.12, 6.12, 20.32], [4.71, 4.71, 21.91], [-10.83, 7.52, 21.91], [-6.12, 9.18, 23.26], [3.06, 6.12, 23.26], [-7.75, 7.75, 24.61], [1.68, 4.44, 24.62], [6.05, 6.07, 26.23], [-9.14, 9.15, 26.23], [-10.44, 7.57, 27.78], [4.37, 4.53, 27.91], [-0.06, 2.71, 29.14], [-3.06, 6.15, 6.91], [-4.92, 4.6, 6.92], [-1.18, 1.54, 6.92], [-3.07, 3.06, 8.46], [-0.0, 6.12, 8.55], [-1.43, 4.71, 10.12], [1.42, 7.52, 10.13], [0.0, 3.06, 11.47], [-3.06, 6.12, 11.47], [-1.65, 1.65, 12.83], [-4.46, 4.46, 12.83], [0.0, 6.12, 14.42], [-3.06, 3.06, 14.42], [1.65, 7.77, 16.01], [-1.65, 4.46, 16.01], [-3.06, 6.12, 17.37], [0.0, 3.06, 17.37], [-4.71, 4.71, 18.72], [-1.4, 1.4, 18.72], [-3.06, 3.06, 20.32], [0.0, 6.12, 20.32], [-1.4, 4.71, 21.91], [1.4, 7.52, 21.91], [0.0, 3.06, 23.26], [-3.06, 6.12, 23.26], [-1.64, 1.65, 24.61], [-4.46, 4.47, 24.66], [0.08, 5.94, 26.35], [-3.04, 3.03, 26.23], [1.73, 7.73, 27.88], [-1.65, 4.39, 27.94], [-0.59, 8.58, 27.12], [-3.87, 3.74, 41.09], [2.06, 6.99, 40.74], [-1.4, 1.27, 40.7], [0.29, 8.75, 39.3], [1.98, 7.06, 37.89], [-1.35, 1.21, 37.71], [-7.73, 10.65, 37.5], [-2.97, 2.83, 36.09], [-1.23, 1.09, 34.71], [-4.53, 4.37, 34.39], [1.28, 7.73, 34.3], [3.03, 6.12, 32.85], [-4.55, 4.44, 31.39], [1.33, 7.78, 31.38], [-2.0, 2.0, 31.08], [-6.28, 3.29, 29.61], [-0.81, 6.8, 41.09], [-1.0, 3.93, 40.74], [1.66, 4.33, 40.7], [-2.77, 5.69, 39.3], [-1.08, 4.0, 37.89], [1.71, 4.27, 37.71], [-10.79, 7.59, 37.5], [0.09, 5.88, 36.09], [1.82, 4.21, 34.66], [-1.48, 7.44, 34.34], [-1.76, 4.68, 34.37], [-0.07, 2.99, 32.91], [-1.41, 7.5, 31.32], [-1.79, 4.78, 31.54], [0.97, 5.0, 31.16], [-3.25, 6.2, 29.58], [-9.99, 6.8, 41.09], [-4.06, 10.05, 40.74], [-7.52, 4.33, 40.7], [-5.83, 11.81, 39.3], [-4.14, 10.12, 37.89], [-7.47, 4.27, 37.71], [-1.61, 7.59, 37.5], [-9.09, 5.88, 36.09], [-7.34, 4.13, 34.73], [-10.69, 7.52, 34.57], [-4.82, 10.8, 34.3], [-3.09, 9.14, 32.89], [-10.5, 7.3, 31.74], [-4.76, 10.68, 31.25], [-8.02, 4.93, 31.19], [-0.28, 0.24, 29.99], [-6.93, 9.86, 41.09], [-7.12, 6.99, 40.74], [-4.46, 7.39, 40.7], [-8.89, 8.75, 39.3], [-7.2, 7.06, 37.89], [-4.41, 7.33, 37.71], [-4.67, 4.53, 37.5], [-6.03, 8.94, 36.09], [-4.25, 7.2, 34.77], [-7.63, 10.53, 34.48], [-7.89, 7.75, 34.3], [-6.19, 6.07, 33.02], [-7.57, 10.43, 31.61], [-7.76, 7.71, 31.23], [-4.93, 7.8, 31.24], [2.53, 3.22, 29.96]], "largest_force_eV_per_A": 0.026}, "notes_on_the_results": {"warnings": ["Cu₂CdSiTe₄'s bare levels, and so the dipole, are those of its partly filled plane, and may be far from a real surface's. So may the line-up, where the crystals hardly bond.", "The joined cell has rearranged, moving an atom of Cu in Cu₂CdSiTe₄ by 2.2 Å, and another search could end elsewhere.", "Alone, the slab of Cu₂CdSiTe₄ has rearranged, moving an atom of Cu by 2.4 Å. Its bare levels are that slab's, and the work is measured against it.", "Alone, the slab of AuSn has rearranged, moving an atom of Sn by 2.7 Å. Its bare levels are that slab's, and the work is measured against it.", "The joined cell is the search's own, and wasn't started again from the lower bare film, so it may not be the lowest. A lower one would have a higher work, and could have another line-up and dipole.", "The comparison with measurements had each search's own bare slabs and joined cell, so it doesn't test a work that is found this way."]}, "run_times": ["structure search with the learned potential PET-MAD and D3 (160 atoms): 295 s on 16 vCPUs (AMD EPYC).", "r²SCAN+rVV10 potentials and edges of a bulk crystal in our DFT code (8 atoms): 8 s on 16 vCPUs (AMD EPYC).", "HSE06 band edges of a bulk crystal in our DFT code (8 atoms): 15 s on 16 vCPUs (AMD EPYC).", "r²SCAN+rVV10 relaxation of a slab in our DFT code, 5 runs (64 to 160 atoms): 79 to 702 s each on 16 vCPUs (AMD EPYC).", "r²SCAN+rVV10 single point of a slab in our DFT code, 2 runs (160 atoms): 312 to 327 s each on 60 vCPUs (Intel Xeon).", "r²SCAN+rVV10 single point of a slab in our DFT code, 3 runs (64 to 96 atoms): 108 to 186 s each on 16 vCPUs (AMD EPYC, Intel Xeon).", "r²SCAN+rVV10 relaxation of the film that starts from the table's slab in our DFT code (64 atoms): 131 s on 16 vCPUs (Intel Xeon).", "r²SCAN+rVV10 single point of the film that starts from the table's slab in our DFT code (64 atoms): 426 s on 16 vCPUs (Intel Xeon).", "HSE06 band edges of Cu₂CdSiTe₄, at listed points and over the zone, in our DFT code (8 atoms): 31 s on 16 vCPUs (Intel Xeon)."]}